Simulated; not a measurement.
{"material": "a (110) superlattice of perovskite SrTiO₃ and CaTiO₃, with 2 and 2 planes of cations in turn, stress-free", "wanted": "its energy against competing phases", "series": ["a (110) superlattice of perovskite SrTiO₃ and another oxide, with 2 and 2 planes of cations in turn, stress-free: that oxide changes", "a (110) superlattice of perovskite SrTiO₃ and CaTiO₃, stress-free: the number of planes of each changes", "a (hkl) superlattice of perovskite SrTiO₃ and CaTiO₃, with 2 and 2 planes of cations in turn, stress-free: the layers' plane changes"], "method": "Plane-wave PAW DFT in VASP 6.6.1 (a patched build, r10), at 0 K and without spin, in a neutral periodic cell, Sr₈Ca₈Ti₁₆O₄₈. It has a cutoff of 600 eV, mostly the GW potentials, a correction for Pulay stress, and 4 k-points, moved a quarter of a step off Γ. The learned potential PET-MAD searched for distortions from 34 shaken starts, and PBEsol relaxed its lowest 3 minima and went on from the lowest. Each functional relaxed the atoms and the lattice itself, and went on downhill wherever a vibration at Γ was unstable, alone or with a strain, whose stiffness was taken from the learned potential. So only distortions with this cell's period were tried. PBEsol then relaxed the cell again from forms in which some or all of its oppositely polarised chains of octahedra were made parallel. None ended in another form of this phase that was clearly lower. Each other phase has its own search and relaxations, in a cell and on a k-mesh of its own. HSE06's energies are for the r²SCAN+rVV10 structures, as PBEsol's on a fine k-mesh plus the hybrid's change from it on a coarse one.", "definitions": "A formula unit is that of the undoped host, SrTiO₃, with its share of any added or missing atoms. Energies have no zero-point or thermal part, and no surfaces. A cell's framework is the bonds of the cations on Ti's sites, up to 1.3 times each one's mean length. The cell counts as its phase while it keeps most of the ideal framework's bonds, gains few others, and keeps roughly its shape, so it may be tilted, distorted, or rebuilt around a dopant. Coordinations are Hoppe's effective ones. Other compounds of these elements, which weren't tried, may lie lower.", "known_errors": ["These energies have no check against measurements for such oxides.", "No superlattice has a check against measurements.", "In four cases, finer k-meshes moved these energies by up to 1.5 meV per formula unit (6% of that difference), and HSE06's by up to 4 meV (1% of that one).", "The learned potential slightly favours polar forms. Of the first 135 cells that were searched again from another seed, two ended lower, by 1 and 4 meV per formula unit. "], "a_formula_unit_could_split_into": {"perovskite SrTiO₃": 0.5, "perovskite CaTiO₃": 0.5}, "its energy over the compounds into which it could split, in meV per formula unit": {"r²SCAN+rVV10": 64.0, "PBEsol": 55.7, "LDA": 61.1, "HSE06": 58.9, "methods_agree_on_the_sign": "yes"}, "each_phase_in_r²SCAN+rVV10": {"perovskite": {"space_group": "P-1", "a_b_c_A": [3.847, 3.857, 3.864], "volume_per_formula_unit_A3": 57.33, "mean_bond_A_and_coordination": {"Sr": [2.668, 10.2], "Ca": [2.535, 8.4], "Ti": [1.951, 5.9]}, "framework's_bonds": {"ideal": 96, "lost": 0, "new": 0}, "largest_shift_from_an_ideal_site_A": 0.45, "HSE06_gap_eV": 3.79}, "perovskite SrTiO₃": {"space_group": "Cc", "a_b_c_A": [3.899, 3.899, 3.894], "volume_per_formula_unit_A3": 59.2, "mean_bond_A_and_coordination": {"Sr": [2.743, 11.7], "Ti": [1.949, 5.9]}, "framework's_bonds": {"ideal": 24, "lost": 0, "new": 0}, "largest_shift_from_an_ideal_site_A": 0.13, "HSE06_gap_eV": 3.49}, "perovskite CaTiO₃": {"space_group": "Pnma", "a_b_c_A": [3.813, 3.813, 3.802], "volume_per_formula_unit_A3": 55.25, "mean_bond_A_and_coordination": {"Ca": [2.462, 7.7], "Ti": [1.953, 6.0]}, "framework's_bonds": {"ideal": 24, "lost": 0, "new": 0}, "largest_shift_from_an_ideal_site_A": 0.44, "HSE06_gap_eV": 3.97}}, "run_times": ["a search with the learned potential PET-MAD, 3 runs (20 to 80 atoms): 93 to 527 s each on 16 vCPUs (AMD EPYC, Intel Xeon).", "PBEsol relaxation in VASP, 14 runs (80 atoms): 692 to 2,063 s each on 32 vCPUs (AMD EPYC, Intel Xeon).", "PBEsol forces on displaced atoms in VASP, 31 runs (80 atoms): 2,401 to 5,951 s each on 32 vCPUs (AMD EPYC, Intel Xeon).", "r²SCAN+rVV10 relaxation in VASP (80 atoms): 2,508 s on 32 vCPUs (AMD EPYC).", "PBEsol permittivity and Born charges by perturbation theory in VASP, 2 runs (80 atoms): 7,735 to 11,080 s each on 32 vCPUs (AMD EPYC).", "r²SCAN+rVV10 forces on displaced atoms in VASP, 22 runs (80 atoms): 1,148 to 2,989 s each on 32 vCPUs (AMD EPYC, Intel Xeon).", "a relaxation under constant forces in VASP, with no result as it passed its time limit: 7,204 s on 32 vCPUs (Intel Xeon).", "r²SCAN+rVV10 relaxation under constant forces in VASP, 5 runs (80 atoms): 4,271 to 5,672 s each on 32 vCPUs (AMD EPYC).", "PBEsol relaxation under constant forces in VASP, 3 runs (80 atoms): 1,389 to 1,723 s each on 32 vCPUs (AMD EPYC, Intel Xeon).", "LDA relaxation in VASP, 2 runs (80 atoms): 890 to 1,344 s each on 32 vCPUs (AMD EPYC).", "LDA forces on displaced atoms in VASP, 8 runs (80 atoms): 977 to 3,081 s each on 32 vCPUs (AMD EPYC).", "LDA permittivity and Born charges by perturbation theory in VASP (80 atoms): 11,143 s on 32 vCPUs (AMD EPYC).", "LDA relaxation under constant forces in VASP, 2 runs (80 atoms): 1,267 to 1,365 s each on 32 vCPUs (AMD EPYC, Intel Xeon).", "r²SCAN+rVV10 levels on a fine mesh in VASP (80 atoms): 1,401 s on 32 vCPUs (AMD EPYC).", "PBEsol levels on a fine mesh in VASP, 2 runs (80 atoms): 1,109 to 1,311 s each on 32 vCPUs (AMD EPYC, Intel Xeon).", "LDA levels on a fine mesh in VASP (80 atoms): 1,211 s on 32 vCPUs (Intel Xeon).", "HSE06 single point in VASP, 3 runs (20 to 80 atoms): 371 to 1,825 s each on 32 vCPUs (AMD EPYC).", "dielectric-dependent hybrid single point in VASP (80 atoms): 2,562 s on 32 vCPUs (AMD EPYC).", "PBEsol relaxation in VASP, 4 runs (20 atoms): 103 to 316 s each on 16 vCPUs (AMD EPYC, Intel Xeon).", "PBEsol forces on displaced atoms in VASP, 4 runs (20 atoms): 582 to 1,289 s each on 16 vCPUs (AMD EPYC).", "r²SCAN+rVV10 relaxation in VASP, 3 runs (20 atoms): 293 to 1,237 s each on 16 vCPUs (AMD EPYC).", "PBEsol permittivity and Born charges by perturbation theory in VASP, 2 runs (20 atoms): 872 to 1,308 s each on 16 vCPUs (AMD EPYC).", "r²SCAN+rVV10 forces on displaced atoms in VASP, 6 runs (20 atoms): 498 to 1,066 s each on 16 vCPUs (AMD EPYC, Intel Xeon).", "LDA relaxation in VASP, 2 runs (20 atoms): 141 to 856 s each on 16 vCPUs (AMD EPYC).", "LDA forces on displaced atoms in VASP, 4 runs (20 atoms): 135 to 623 s each on 16 vCPUs (AMD EPYC).", "PBEsol levels on a fine mesh in VASP, 2 runs (20 atoms): 107 to 176 s each on 16 vCPUs (AMD EPYC, Intel Xeon)."]}